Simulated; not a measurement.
{"series": "Pairs of Sc on a site of Al with a defect on a site of Al in wurtzite AlN, at the charge +1", "what_changes": "the partner", "about": "These values are gathered from the members' own records, and the series may have further members that aren't given here. A pair of members is compared in the methods that have both. The methods disagree on it if two put it in opposite orders, each by more than any stated margin, and it's otherwise too close to tell if one is within that margin. Signs are counted likewise. A percentage is null where the mean size is within the margin. Agreement between methods doesn't show that they're right.", "quantities": [{"quantity": "the relaxation volume with the Fermi level tied to the conduction band's edge, in Å³", "methods_and_checks": ["Plane-wave PAW DFT, from supercells' stresses, with each method on its own lattice. Against measurements, and as a share of their mean size, HSE06 missed the volumes of 12 dopants in Si, Ge, GaAs and diamond by 20% on average, the pressure shifts of 16 levels in Si, Ge, GaAs and InP by 19%, and the traceless dipoles of 6 defects in Si and diamond by 26%, with every clear sign right. Most of those levels' shifts are largely the band's own. No other host was checked, and so no oxide or nitride."], "members": [{"member": "B on a site of Al", "HSE06": 9.6, "DD-r²SCAN": 9.8, "r²SCAN": 9.4}, {"member": "Ge on a site of Al", "HSE06": 14.5, "DD-r²SCAN": 14.5, "r²SCAN": 14.5}, {"member": "Hf on a site of Al", "HSE06": 21.7, "DD-r²SCAN": 21.8, "r²SCAN": 21.6}, {"member": "Si on a site of Al", "HSE06": 10.4, "DD-r²SCAN": 10.5, "r²SCAN": 10.4}, {"member": "Ti on a site of Al", "HSE06": 16.6, "DD-r²SCAN": 16.7, "r²SCAN": 16.6}, {"member": "Y on a site of Al", "note": "In the search this pair lay above its separated parts at every Fermi level, so it isn't bound, and would last only while they can't move.", "HSE06": 26.0, "DD-r²SCAN": 26.2, "HSEsol": 25.1}, {"member": "Zr on a site of Al", "HSE06": 22.1, "DD-r²SCAN": 22.3, "r²SCAN": 22.3}], "agreement": {"margin": 0.7, "all methods": {"on_each_member's_sign": {"agree": 7, "disagree": 0}, "on_each_pair's_order": {"agree": 19, "disagree": 0, "too_close_to_tell": 2}}, "DD-r²SCAN against HSE06": {"on_each_member's_sign": {"agree": 7, "disagree": 0}, "on_each_pair's_order": {"agree": 19, "disagree": 0, "too_close_to_tell": 2}, "mean_difference": 0.129, "mean_absolute_difference_as_percent_of_the_mean_size": 0.7, "mean_absolute_difference_in_changes_between_members_as_percent_of_their_mean_size": 1.1}, "r²SCAN against HSE06": {"on_each_member's_sign": {"agree": 6, "disagree": 0}, "on_each_pair's_order": {"agree": 14, "disagree": 0, "too_close_to_tell": 1}, "mean_difference": -0.0167, "mean_absolute_difference_as_percent_of_the_mean_size": 0.5, "mean_absolute_difference_in_changes_between_members_as_percent_of_their_mean_size": 2.3}}}]}